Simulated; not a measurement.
{"material": "I4/mcm AgAuF₄(112) on I4₁/amd BaCu₂O₂(112)", "family": "junctions of semiconductors and insulators", "design": {"substrate": "BaCu2O2", "film": "AgAuF4", "fit": 1}, "method": "One abrupt interface between two stoichiometric slabs in vacuum, at 0 K, with the film strained to the substrate. Indices are on the axes of each space group's standard setting. Each crystal was relaxed beforehand in r²SCAN+rVV10 in VASP. The learned potential PET-MAD ranked its faces and endings, and with D3 chose the arrangement, and but for magnetic metals and some other magnets set the film's thinning and inner displacements and each slab's far face, which DFT holds as they are. r²SCAN+rVV10 in our DFT code (PAW, 480 eV, dipole correction) relaxed up to 6 Å on each side of the interface, and the same atoms of each slab alone, for up to three pairs of endings. The values are those of the pair with the highest work of separation less the cost of its two cuts, which is the potential's less what the bare slabs gain in DFT. Band edges are those of the unstrained bulk crystals in HSE06, plus any spin–orbit shift from r²SCAN in VASP, lined up by the atoms' potentials in each slab's middle, and followed to the interface along any field there.", "check_against_measurements": {"summary": "The valence offsets were compared with published measurements on 103 pairs, whatever face was measured, and the conduction offsets on 40, many of them derived from measured gaps. They were 0.91 and 0.93 eV off (root mean square). Half of the valence offsets were within 0.38 eV, but 19 missed by over 1 eV, and the worst by 3.9 eV. Sorted afterwards, those with a face that is said to be made neutral by a partly filled plane, or with a warning of a field, did no better than predicting no change, and those with a gap of over 6 eV were about 1.2 eV off. The work and the dipole are unchecked. About a fifth of the library was added after this comparison: most of its magnets, ordered alloys and semimetals, every crystal of over 24 atoms, and those with Pr, Nd or a noble gas.", "properties": {"valence offset": {"bar": "missed, with a mean error in a change of 0.92 eV, against a bar of 0.35 and 1.76 for predicting no change", "least_change_taken_as_resolved": "0.95 eV"}, "conduction offset": {"bar": "missed, with a mean error in a change of 0.70 eV, against a bar of 0.35 and 1.42 for predicting no change", "least_change_taken_as_resolved": "0.95 eV"}}}, "known_limit": "Our DFT code often warns that a k-mesh, which is shifted off Γ, lacks the crystal's symmetry. For 107 bulk crystals with that warning, the HSE06 gaps were within 0.1 eV of VASP's. Its effect on the slabs is untested.", "warnings": ["Nothing tests how far the two crystals would react in time, or whether this interface could be grown. Other faces, endings or oxygen contents can give very different values."], "caution": "Some of these results are doubtful; see the notes after them.", "substrate": {"formula": "BaCu2O2", "space_group": "I4_1/amd", "lattice_lengths_A": [5.693, 5.693, 10.027], "face": "(112)", "cells_in_the_ending": 1, "outer_planes_before_relaxing": "CuO₂, Ba₂Cu₂ at 1.6 Å (the cut goes through a plane of Cu₂O₄, and leaves it partly filled, with CuO₂)", "on_the_relaxed_bare_face": "each element's outermost atom lies at a depth of 0.0 Å for Cu, 0.0 Å for O and 1.2 Å for Ba", "hse06_gap_eV": 2.58, "r2scan_rvv10_gap_without_spin_orbit_coupling_eV": 1.58, "spin_orbit_coupling_included": true, "bare_ionisation_energy_eV": 5.71, "bare_electron_affinity_eV": 3.13}, "film": {"formula": "AgAuF4", "space_group": "I4/mcm", "lattice_lengths_A": [5.623, 5.623, 10.803], "face": "(112)", "cells_in_the_ending": 1, "outer_planes_before_relaxing": "F, F₂ at 1.1 Å, Ag₂Au₂F at 1.9 Å, F at 2.2 Å", "on_the_relaxed_bare_face": "each element's outermost atom lies at a depth of 0.0 Å for F, 1.9 Å for Au and 2.0 Å for Ag", "note": "The lattice lengths are the unstrained crystal's, and the bare levels the strained film's.", "hse06_gap_eV": 2.3, "r2scan_rvv10_gap_without_spin_orbit_coupling_eV": 1.03, "spin_orbit_coupling_included": true, "bare_ionisation_energy_eV": 8.28, "bare_electron_affinity_eV": 5.98}, "fit": "1 cell of AgAuF₄(112) on 1 of BaCu₂O₂(112), with [11-1] along [11-1], in 51.8 Å² and 144 atoms; the film is strained by +1.2% and −4.1% in the plane and +2.2% along its normal", "values": {"valence_offset_eV": -1.03, "conduction_offset_eV": -1.31, "work_of_separation_J_per_m2": 2.32, "shortest_distance_across_A": 1.81, "interface_dipole_eV": 1.54, "alignment": "staggered (type II), with the lower conduction edge in AgAuF₄ and the higher valence edge in BaCu₂O₂"}, "standard_errors": {}, "definitions": {"valence_offset_eV": "The film's valence edge less the substrate's.", "conduction_offset_eV": "The film's conduction edge less the substrate's.", "work_of_separation_J_per_m2": "The energy to part the interface into two relaxed slabs, with the film still strained.", "shortest_distance_across_A": "The shortest distance between an atom of the substrate and one of the film.", "interface_dipole_eV": "How far joining raises the film's levels against the substrate's, from where a common vacuum level puts them."}, "search": ["the learned potential PET-MAD, with D3's dispersion, relaxed 32 placings, and has a work of separation of 2.29 J/m² for this one", "BaCu₂O₂ ends, before relaxing and in one cell of its face, in CuO₂, Ba₂Cu₂ at 1.6 Å (the cut goes through a plane of Cu₂O₄, and leaves it partly filled, with CuO₂)", "AgAuF₄ ends, before relaxing and in one cell of its face, in F, F₂ at 1.1 Å, Ag₂Au₂F at 1.9 Å, F at 2.2 Å"], "other_endings": [], "bonding": "shortest distance across 1.81 Å (F–Cu, the film's atom first); contacts within 1.17 times their covalent radii and 0.7 Å of both atoms' shortest: F–Cu 7.7 per nm² at 1.81–2.18 Å, Au–O 1.9 per nm² at 1.99 Å, F–Ba 15.5 per nm² at 2.47–2.85 Å", "structure": {"cell_A": [[6.429, 0.0, 0.0], [0.0, 8.051, 0.0], [0.0, 0.0, 56.0]], "symbols": "O Cu O Ba Ba Cu Cu O O Cu Cu O O Ba Ba Cu Cu O O Cu Cu O O Ba Ba Cu Cu O O Cu Cu O O Ba Ba Cu Cu O O Cu Cu O O Ba Ba Cu Cu O O Cu Cu O O Ba Ba Cu Cu O Cu O F F F F Ag Ag Au Au F F F F F F F F Ag Ag Au Au F F F F F F F F Ag Ag Au Au F F F F F F F F Ag Ag Au Au F F F F F F F F Ag Ag Au Au F F F F F F F F Ag Ag Au Au F F F F F F F F Ag Ag Au Au F F F F", "substrate_atoms": 60, "positions_from_the_learned_potential_A": [[5.76, 6.01, 7.15], [0.6, 4.77, 7.01], [2.1, 3.77, 7.07], [3.59, 5.54, 8.17], [0.25, 7.87, 8.44], [6.06, 3.55, 8.74], [1.83, 2.73, 8.49], [1.63, 1.83, 10.06], [4.84, 3.99, 10.08], [3.14, 0.82, 10.07], [6.22, 5.23, 10.46], [4.72, 7.98, 10.05], [1.45, 6.06, 10.13], [5.96, 1.96, 11.61], [2.74, 4.03, 11.57], [1.25, 7.08, 11.61], [4.45, 6.96, 11.56], [4.12, 6.04, 13.12], [0.9, -0.0, 13.12], [5.65, 5.03, 13.18], [2.43, 1.01, 13.18], [0.74, 4.03, 13.25], [3.96, 2.01, 13.25], [2.08, 6.04, 14.75], [5.3, -0.0, 14.75], [3.69, 3.02, 14.75], [0.48, 3.02, 14.75], [0.21, 2.01, 16.26], [3.42, 4.03, 16.26], [1.74, 1.01, 16.32], [4.95, 5.03, 16.32], [3.26, -0.0, 16.38], [0.05, 6.04, 16.38], [4.6, 2.01, 17.89], [1.39, 4.03, 17.89], [6.21, 7.04, 17.89], [3.0, 7.04, 17.89], [2.73, 6.04, 19.39], [5.94, -0.0, 19.39], [4.26, 5.03, 19.46], [1.04, 1.01, 19.46], [5.78, 4.03, 19.52], [2.57, 2.01, 19.52], [0.73, 5.89, 21.14], [4.01, 0.04, 21.14], [2.34, 2.97, 21.07], [5.39, 3.13, 21.08], [5.14, 2.19, 22.58], [2.05, 3.97, 22.54], [0.3, 1.31, 22.46], [3.59, 4.93, 22.55], [1.7, 0.18, 22.06], [5.02, 6.05, 22.57], [3.49, 1.96, 24.84], [0.27, 3.97, 24.75], [4.89, 6.9, 24.16], [1.73, 7.41, 23.7], [4.97, 7.9, 25.63], [0.26, 0.39, 26.0], [0.67, 0.97, 24.32], [4.19, 5.36, 48.99], [5.05, 2.7, 47.89], [5.04, 8.01, 47.89], [1.91, 5.37, 47.53], [0.63, 7.34, 47.01], [0.64, 3.37, 47.01], [3.81, 5.36, 47.13], [3.93, 1.33, 47.12], [5.71, 5.35, 46.7], [2.78, 8.02, 46.34], [2.8, 2.72, 46.34], [0.08, 1.34, 45.67], [3.46, 5.37, 45.18], [0.8, 6.76, 44.62], [0.79, 3.96, 44.61], [4.29, 1.34, 44.1], [2.99, 3.39, 43.81], [2.99, 7.34, 43.81], [6.2, 1.34, 43.74], [6.18, 5.36, 43.75], [1.68, 1.33, 43.44], [5.12, 4.02, 42.85], [5.13, 6.71, 42.85], [2.35, 5.36, 42.41], [5.91, 1.34, 41.81], [3.13, 2.68, 41.36], [3.13, 8.04, 41.36], [0.12, 5.36, 40.8], [5.26, 7.4, 40.47], [5.26, 3.32, 40.47], [2.04, 5.36, 40.47], [2.04, 1.34, 40.47], [3.96, 5.36, 40.15], [0.95, 8.04, 39.58], [0.96, 2.69, 39.58], [4.61, 1.34, 39.14], [1.74, 5.36, 38.53], [5.39, 6.71, 38.09], [5.39, 4.02, 38.08], [2.38, 1.34, 37.52], [1.09, 3.38, 37.2], [1.09, 7.35, 37.2], [4.3, 1.34, 37.2], [4.3, 5.36, 37.19], [6.22, 1.34, 36.88], [3.21, 4.02, 36.3], [3.22, 6.71, 36.31], [0.44, 5.36, 35.86], [4.0, 1.34, 35.26], [1.22, 2.68, 34.82], [1.22, 8.04, 34.81], [4.64, 5.36, 34.25], [3.35, 7.4, 33.92], [3.35, 3.32, 33.92], [0.13, 5.36, 33.93], [0.13, 1.34, 33.92], [2.05, 5.36, 33.6], [5.47, 8.04, 33.03], [5.48, 2.69, 33.03], [2.7, 1.34, 32.59], [6.26, 5.36, 31.98], [3.59, 6.72, 31.57], [3.46, 3.93, 31.56], [0.72, 1.43, 30.68], [5.65, 3.35, 30.68], [5.53, 7.09, 30.16], [2.66, 1.31, 30.64], [2.45, 5.38, 30.73], [4.6, 1.2, 30.5], [1.38, 4.04, 29.78], [1.42, 6.82, 29.89], [4.68, 4.9, 29.21], [2.68, 1.3, 28.69], [5.38, 2.5, 26.45], [0.03, 0.04, 27.84], [2.04, 3.2, 26.38], [1.79, 6.17, 27.53], [0.54, 2.58, 28.16], [4.15, 4.83, 27.22], [4.11, 7.52, 27.68], [0.08, 4.95, 27.1], [1.62, 6.11, 24.97], [2.09, 0.39, 26.32], [4.1, 4.61, 25.1]], "relaxed_positions_A": [[5.76, 6.01, 7.15], [0.6, 4.77, 7.01], [2.1, 3.77, 7.07], [3.59, 5.54, 8.17], [0.25, 7.87, 8.44], [6.06, 3.55, 8.74], [1.83, 2.73, 8.49], [1.63, 1.83, 10.06], [4.84, 3.99, 10.08], [3.14, 0.82, 10.07], [6.22, 5.23, 10.46], [4.72, 7.98, 10.05], [1.45, 6.06, 10.13], [5.96, 1.96, 11.61], [2.74, 4.03, 11.57], [1.25, 7.08, 11.61], [4.45, 6.96, 11.56], [4.12, 6.04, 13.12], [0.9, 0.0, 13.12], [5.65, 5.03, 13.18], [2.43, 1.01, 13.18], [0.74, 4.03, 13.25], [3.96, 2.01, 13.25], [2.08, 6.04, 14.75], [5.3, 0.0, 14.75], [3.69, 3.02, 14.75], [0.48, 3.02, 14.75], [0.21, 2.01, 16.26], [3.42, 4.03, 16.26], [1.74, 1.01, 16.32], [4.95, 5.03, 16.32], [3.26, 0.0, 16.38], [0.05, 6.04, 16.38], [4.6, 2.01, 17.89], [1.39, 4.03, 17.89], [6.21, 7.04, 17.89], [3.0, 7.04, 17.89], [2.73, 6.04, 19.39], [5.94, 0.0, 19.39], [4.26, 5.03, 19.46], [1.04, 1.01, 19.46], [5.78, 4.03, 19.52], [2.57, 2.01, 19.52], [0.74, 6.0, 21.11], [4.03, 0.06, 21.08], [2.17, 2.87, 21.09], [5.58, 3.09, 21.06], [5.32, 2.17, 22.57], [1.96, 3.87, 22.59], [0.38, 1.14, 22.57], [3.51, 4.81, 22.41], [1.93, 0.18, 22.39], [4.95, 5.87, 22.44], [3.52, 2.07, 24.54], [0.32, 4.04, 24.72], [4.57, 6.63, 24.07], [2.02, 7.16, 23.83], [4.56, 7.53, 25.71], [-0.16, 0.1, 25.68], [-0.44, -0.09, 23.83], [4.1, 5.38, 48.95], [4.96, 2.72, 47.85], [4.95, 8.03, 47.85], [1.81, 5.39, 47.49], [0.54, 7.37, 46.97], [0.55, 3.4, 46.97], [3.72, 5.38, 47.09], [3.84, 1.36, 47.08], [5.61, 5.37, 46.66], [2.69, 8.04, 46.3], [2.71, 2.74, 46.3], [-0.02, 1.36, 45.63], [3.36, 5.39, 45.14], [0.7, 6.78, 44.58], [0.7, 3.99, 44.57], [4.19, 1.36, 44.06], [2.9, 3.41, 43.77], [2.9, 7.36, 43.77], [6.1, 1.36, 43.71], [6.09, 5.38, 43.71], [1.59, 1.36, 43.4], [5.03, 4.04, 42.81], [5.03, 6.74, 42.82], [2.25, 5.39, 42.37], [5.82, 1.36, 41.77], [3.03, 2.7, 41.33], [3.04, 8.06, 41.32], [0.03, 5.39, 40.76], [5.16, 7.42, 40.43], [5.16, 3.35, 40.43], [1.95, 5.39, 40.43], [1.95, 1.36, 40.43], [3.87, 5.39, 40.11], [0.86, 8.07, 39.54], [0.86, 2.71, 39.54], [4.51, 1.36, 39.1], [1.65, 5.39, 38.49], [5.29, 6.73, 38.05], [5.3, 4.04, 38.05], [2.29, 1.36, 37.48], [0.99, 3.4, 37.16], [0.99, 7.37, 37.16], [4.21, 1.36, 37.16], [4.21, 5.39, 37.16], [6.13, 1.36, 36.84], [3.12, 4.04, 36.26], [3.12, 6.74, 36.27], [0.34, 5.39, 35.83], [3.91, 1.36, 35.22], [1.12, 2.7, 34.78], [1.13, 8.06, 34.77], [4.55, 5.39, 34.21], [3.25, 7.42, 33.89], [3.25, 3.35, 33.88], [0.04, 5.39, 33.89], [0.04, 1.36, 33.88], [1.96, 5.39, 33.56], [5.38, 8.07, 32.99], [5.38, 2.71, 32.99], [2.6, 1.36, 32.55], [6.17, 5.39, 31.95], [3.45, 6.73, 31.54], [3.45, 3.91, 31.5], [0.53, 1.29, 30.73], [5.59, 3.42, 30.52], [5.47, 7.29, 30.24], [2.48, 1.28, 30.62], [2.37, 5.33, 30.71], [4.42, 1.33, 30.39], [1.34, 3.94, 29.78], [1.28, 6.76, 29.93], [4.61, 5.28, 29.26], [2.4, 1.15, 28.65], [5.53, 2.22, 25.99], [0.06, 0.04, 27.55], [2.16, 3.21, 26.25], [1.63, 6.15, 27.62], [0.45, 2.47, 27.95], [4.14, 5.1, 27.27], [3.57, 8.04, 27.36], [0.06, 4.61, 27.23], [1.79, 6.02, 25.22], [1.55, 0.72, 25.39], [4.22, 4.76, 25.14]], "largest_force_eV_per_A": 0.041}, "notes_on_the_results": {"warnings": ["The slab of BaCu₂O₂ carries a field, by which its levels are put 0.13 eV higher at the interface than in its middle. The values are less sure for that.", "BaCu₂O₂'s bare levels, and so the dipole, are those of its partly filled plane, and may be far from a real surface's. So may the line-up, where the crystals hardly bond.", "The joined cell has rearranged, moving an atom of O in BaCu₂O₂ by 3.3 Å and an atom of F in AgAuF₄ by 3.0 Å, and another search could end elsewhere.", "The crystals have begun to react or mix, and the values include that. These atoms have lost at least half of their shortest bonds to their own crystal, and are bonded to the other: 1 Ba of BaCu₂O₂ (from O to F), 2 F of AgAuF₄ (from Au to Ba), 3 F of AgAuF₄ (from Au to Cu) and 1 Au of AgAuF₄ (from F to O).", "Alone, the slab of BaCu₂O₂ has rearranged, moving an atom of Cu by 1.2 Å. Its bare levels are that slab's, and the work is measured against it."]}, "run_times": ["structure search with the learned potential PET-MAD and D3 (144 atoms): 676 s on 16 vCPUs (AMD EPYC).", "r²SCAN+rVV10 potentials and edges of a bulk crystal in our DFT code, 2 runs (10 to 12 atoms): 5 to 6 s each on 16 vCPUs (AMD EPYC).", "HSE06 band edges of a bulk crystal in our DFT code, 2 runs (10 to 12 atoms): 7 to 8 s each on 16 vCPUs (AMD EPYC).", "r²SCAN+rVV10 relaxation of a slab in our DFT code, 3 runs (60 to 144 atoms): 79 to 2,095 s each on 16 vCPUs (AMD EPYC).", "r²SCAN+rVV10 single point of a slab in our DFT code, 3 runs (60 to 144 atoms): 73 to 278 s each on 16 vCPUs (AMD EPYC)."]}